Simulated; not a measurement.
{"formula": "Na2Si3P3", "space_group": "C2/m", "property": "Bader charges", "method": {"name": "r²SCAN, with Bader's analysis of the density", "program": "our DFT code", "known_error": "In our tests on over 100 crystals, our DFT code's and VASP's mean charges of an element differed by 0.01 e in the median, and by about 0.3 e at most, in perchlorates, where our DFT code's match a calculation with all the electrons."}, "notes": ["Sites are numbered by element in the order of the structure's list, and are given only where an element's atoms differ by 0.05 e or more.", "A Bader charge is not an oxidation state: in a salt it's usually smaller, and in an alloy it also counts how the atoms share the space.", "Our own script averages the atoms' charges, and gives any maximum of the density on a bond between two like atoms of a non-metal or metalloid to those atoms.", "The remaining notes are on the crystal's structure and ground state.", "The gap in r²SCAN is typically 20 to 30% too narrow, by our tests."], "values": {"mean_charges_e": {"Na": 0.84, "Si": 1.17, "P": -1.74}, "charges_of_unlike_sites_e": {"Si1": 0.65, "Si2": 0.83, "Si3": 2.05, "P1": -1.84, "P2": -1.71, "P3": -1.67}, "mean_basin_volumes_Å3": {"Na": 10.4, "Si": 16.3, "P": 33.8}}, "structure": {"cell": {"a": 17.398, "b": 3.526, "c": 11.176, "beta": 93.9}, "sites": [["Na", "4i", 0.148, 0, 0.0408], ["Na", "4i", 0.1679, 0, 0.3578], ["Si", "4i", 0.0076, 0, 0.2182], ["Si", "4i", 0.0433, 0, 0.5854], ["Si", "4i", 0.3308, 0, 0.2384], ["P", "4i", 0.2455, 0, 0.8038], ["P", "4i", 0.3756, 0, 0.4363], ["P", "4i", 0.438, 0, 0.1365]], "relaxed_in": "r²SCAN", "starting_structure": "a guess, made by putting other elements into another crystal's structure, and relaxing or resizing it with learned potentials"}, "ground_state": {"method": "r²SCAN", "program": "our DFT code", "energy_above_hull_meV_per_atom": 0, "magnetic_order": "none"}, "run_times": {"this_property": ["Our DFT code, r²SCAN single point with Bader charges (16 atoms, 144 k-points): 13 s on 16 vCPUs (Intel Xeon)."]}}